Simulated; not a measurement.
{"series": "Interstitials at the prismatic ⟨a⟩ edge dislocation in Zr", "what_changes": "the defect", "about": "These values are gathered from the members' own records, and the series may have further members that aren't given here. A pair of members is compared in the methods that have both. The methods disagree on it if two put it in opposite orders, each by more than any stated margin, and it's otherwise too close to tell if one is within that margin. Signs are counted likewise. A percentage is null where the mean size is within the margin. Agreement between methods doesn't show that they're right.", "quantities": [{"quantity": "the binding energy at the best place found, in eV (positive for attraction)", "methods_and_checks": ["Plane-wave PAW DFT, on periodic arrays of dislocations 1 to 4 nm apart. PBEsol relaxed the structures, or RPBE those of Fe, Co and Ni, and the other methods are single points. This kind of calculation narrowly missed its check against measurements. r²SCAN gave 9 of 13 bindings within a factor of 1.5 (median error 18%), while H in Al, N in Fe, O in Ta and Ag in Al were 36 to 70% too weak. Differences between like cases had 13 of 16 signs right, but a median error of 53%, where 50% was allowed. That covers only the hosts Al, Fe, Ni, Cu, Ag, Ta and W."], "members": [{"member": "H", "r²SCAN": 0.2, "RPBE": 0.2}, {"member": "He", "PBEsol": 0.3}, {"member": "B", "PBEsol": 0.2, "r²SCAN": 0.2}, {"member": "C", "PBEsol": 0.16, "r²SCAN": 0.16, "RPBE": 0.17}, {"member": "N", "PBEsol": 0.11, "r²SCAN": 0.11, "RPBE": 0.11}, {"member": "O", "PBEsol": 0.09, "r²SCAN": 0.08, "RPBE": 0.08}, {"member": "F", "r²SCAN": 0.15}, {"member": "S"}, {"member": "Zr", "note": "Its record lists doubts."}]}]}